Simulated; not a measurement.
{"material": "I4₁md NbAs(001) on Pnma BaI₂(100)", "family": "metals on semiconductors and insulators", "design": {"substrate": "BaI2", "film": "NbAs", "fit": 1}, "method": "One abrupt interface between two stoichiometric slabs in vacuum, at 0 K, with the film strained to the substrate. The bulk runs that line the slabs up are on that build too, but HSE06's edges are from an earlier one, and keep the places that they have there against the middle of r²SCAN+rVV10's gap. Indices are on the axes of each space group's standard setting. Each crystal was relaxed beforehand in r²SCAN+rVV10 in VASP. The learned potential PET-MAD ranked its faces and endings, and with D3 chose the arrangement, and but for magnetic metals and some other magnets set the film's thinning and inner displacements and each slab's far face, which DFT holds as they are. On earlier builds of our DFT code (PAW, 480 eV, dipole correction), r²SCAN+rVV10 first relaxed up to 6 Å on each side of the interface, and the same atoms of each slab alone, for up to three pairs of endings. The reported pair is the one that then had the highest work of separation less the cost of its two cuts, which is the potential's less what the bare slabs gain in DFT. The (001) of NbAs is cut with its metal outermost. Wherever its bare slab's outer plane isn't yet wholly of As, the method starts that slab again with its outer bilayer slid and turned over, so that each Nb lies over an atom of As in the next bilayer, and each As over one of Nb. The film is then joined to the substrate again. PET-MAD, with D3, tries 48 placings of the two relaxed slabs as rigid bodies, and r²SCAN+rVV10 relaxes the best. That cell ends 1.01 J/m² below the first, so it's reported, and its positions from the learned potential are that placing's. In the reported joined cell, NbAs's outer plane is wholly of As. The other bare slab is the search's own, and may not be its lowest. Band edges are those of the unstrained bulk crystals in HSE06, plus any spin–orbit shift, lined up by the atoms' potentials in each slab's middle, and followed to the interface along any field there. The spin–orbit shifts of BaI₂ are from r²SCAN in VASP.", "check_against_measurements": {"summary": "The barriers were compared with published measurements on 249 pairs, whatever face was measured and with a pair's two barriers related by its measured gap, and were 0.45 eV off for electrons and 0.53 for holes (root mean square), with the largest misses on wide gaps. Their differences between two substrates under one metal beat predicting none, though for electrons only narrowly without the gaps of over 5 eV, but those between two metals on one substrate didn't: they were 0.44 eV off against 0.38, though 70% of those measured at 0.2 eV or more had the right sign. The works were compared with those of 62 pairs, mostly from liquid drops on ceramics or glass and then raised by 28% (the median by which the solid metals' calculated surface energies exceed their liquids' measured surface tensions), and were 0.76 J/m² too high on average, most of all on nitrides, SiC and diamond, and their differences were worse than predicting none (1.04 against 0.54 J/m²). The dipole is unchecked. Where two metals' barriers were calculated to differ by 0.65 eV or more, the measured difference was typically a third of that, so a ranking of metals is the calculation's, and may not hold in real contacts. The 25 electron barriers that were calculated at 0.6 eV or less, with 1.5 eV or more for holes, were 0.5 eV too low on average. About a fifth of the library was added after this comparison: most of its magnets, ordered alloys and semimetals, every crystal of over 24 atoms, and those with Pr, Nd or a noble gas. Eleven electron barriers with those metals, seven of them Cr's, were then 0.77 eV off, or 0.43 without Cr on BN, which was 2.2 eV too low. Three more were stopped unfinished.", "properties": {"electron barrier": {"bar": "missed, with an error in a change of substrate of 0.63 eV, against a bar of 0.40 and 1.31 for predicting no change", "least_change_taken_as_resolved": "0.65 eV"}, "hole barrier": {"bar": "missed, with an error in a change of substrate of 0.80 eV, against a bar of 0.40 and 1.71 for predicting no change", "least_change_taken_as_resolved": "0.8 eV"}}, "failed": {"a barrier's change between two metals on one substrate": "an error of 0.44 eV, against a bar of 0.40 and 0.38 for predicting no change", "work of separation": "an error in a change of 1.04 J/m², against a bar of 0.45 and 0.54 for predicting no change"}}, "known_limit": "Against measurements of liquid metals on crystals with a gap, this method's works of separation did worse than predicting no change. They are those of ideal, clean faces, and can be many times the measured ones, above all on diamond, SiC and nitrides.", "warnings": ["Nothing tests how far the two crystals would react in time, or whether this interface could be grown. Other faces, endings or oxygen contents can give very different values."], "caution": "Some of these results are doubtful; see the notes after them.", "substrate": {"formula": "BaI2", "space_group": "Pnma", "lattice_lengths_A": [8.895, 5.285, 10.696], "face": "(100)", "cells_in_the_ending": 1, "outer_planes_before_relaxing": "I, I at 1.0 Å, Ba₂ at 2.0 Å, I at 2.9 Å", "on_the_relaxed_bare_face": "each element's outermost atom lies at a depth of 0.0 Å for I and 1.5 Å for Ba", "hse06_gap_eV": 3.9, "r2scan_rvv10_gap_without_spin_orbit_coupling_eV": 3.68, "spin_orbit_coupling_included": true, "bare_ionisation_energy_eV": 6.85, "bare_electron_affinity_eV": 2.95}, "film": {"formula": "NbAs", "space_group": "I4_1md", "lattice_lengths_A": [3.454, 3.454, 11.718], "face": "(001)", "cells_in_the_ending": 1, "outer_planes_before_relaxing": "Nb, As at 1.0 Å, Nb at 2.9 Å", "on_the_relaxed_bare_face": "each element's outermost atom lies at a depth of 0.0 Å for As and 1.0 Å for Nb", "note": "The lattice lengths are the unstrained crystal's, and the bare levels the strained film's.", "bare_work_function_eV": 4.51}, "fit": "9 cells of NbAs(001) on 2 of BaI₂(100), with [100] along [010], in 113.1 Å² and 132 atoms; the film is strained by +3.2% and +2.0% in the plane and −2.2% along its normal", "values": {"electron_barrier_eV": 1.42, "hole_barrier_eV": 2.47, "work_of_separation_J_per_m2": 0.24, "shortest_distance_across_A": 3.64, "interface_dipole_eV": 0.14}, "standard_errors": {}, "definitions": {"electron_barrier_eV": "The substrate's conduction edge less the Fermi level.", "hole_barrier_eV": "The Fermi level less the substrate's valence edge.", "work_of_separation_J_per_m2": "The energy to part the interface into two relaxed slabs, with the film still strained.", "shortest_distance_across_A": "The shortest distance between an atom of the substrate and one of the film.", "interface_dipole_eV": "How far joining raises the film's levels against the substrate's, from where a common vacuum level puts them."}, "search": ["the learned potential PET-MAD, with D3's dispersion, relaxed 32 placings of 2 pairs of endings, and has a work of separation of 0.85 J/m² for the first joined cell, against its own bare slabs", "BaI₂ ends, before relaxing and in one cell of its face, in I, I at 1.0 Å, Ba₂ at 2.0 Å, I at 2.9 Å", "NbAs ends, before relaxing and in one cell of its face, in Nb, As at 1.0 Å, Nb at 2.9 Å"], "other_endings": ["ranked 0.24 J/m² behind, before the first pair was started again, was the pair with BaI₂ ending in I, I at 1.5 Å, Ba₂ at 2.5 Å", "only the first pair of endings was started again, so the others' values aren't given"], "bonding": "shortest distance across 3.64 Å (As–I, the film's atom first); contacts within 1.17 times their covalent radii and 0.7 Å of both atoms' shortest: none", "structure": {"cell_A": [[10.57, 0.0, 0.0], [0.0, 10.696, 0.0], [0.0, 0.0, 48.0]], "symbols": "I I Ba Ba I I I I Ba Ba I I I I Ba Ba I I I I Ba Ba I I I I Ba Ba I I I I Ba Ba I I I I Ba Ba I I I I Ba Ba I I I I Ba Ba I I I I Ba Ba I I As Nb As Nb As Nb As Nb As Nb As Nb As Nb As Nb As Nb As Nb As Nb As Nb As Nb As Nb As Nb As Nb As Nb As Nb As Nb As Nb As Nb As Nb As Nb As Nb As Nb As Nb As Nb As Nb As Nb As Nb As Nb As Nb As Nb As Nb As Nb As Nb", "substrate_atoms": 60, "positions_from_the_learned_potential_A": [[1.31, 3.27, 7.17], [1.32, 9.8, 7.46], [1.32, 6.67, 9.0], [3.96, 1.34, 8.65], [3.97, 4.68, 9.82], [3.97, 8.88, 10.7], [1.32, 1.71, 11.27], [1.32, 6.1, 12.37], [1.32, 9.42, 13.3], [3.96, 4.07, 13.34], [3.96, 0.75, 14.27], [3.96, 7.14, 15.3], [1.32, 3.55, 15.78], [1.32, 9.95, 16.82], [1.32, 6.63, 17.75], [3.96, 1.28, 17.78], [3.96, 4.6, 18.72], [3.96, 8.9, 19.75], [1.32, 1.8, 20.23], [1.32, 6.1, 21.27], [1.32, 9.42, 22.2], [3.96, 4.07, 22.23], [3.96, 0.75, 23.16], [3.97, 7.1, 24.25], [1.32, 3.55, 24.8], [1.32, 10.04, 25.71], [1.32, 6.7, 26.89], [3.97, 1.31, 26.55], [3.97, 4.45, 28.01], [3.96, 8.68, 28.36], [6.6, 3.27, 7.17], [6.6, 9.8, 7.46], [6.6, 6.67, 9.0], [9.25, 1.34, 8.65], [9.25, 4.68, 9.82], [9.26, 8.88, 10.7], [6.6, 1.71, 11.27], [6.61, 6.1, 12.37], [6.61, 9.42, 13.3], [9.25, 4.07, 13.34], [9.25, 0.75, 14.27], [9.25, 7.14, 15.3], [6.61, 3.55, 15.78], [6.61, 9.95, 16.82], [6.61, 6.63, 17.75], [9.25, 1.28, 17.78], [9.25, 4.6, 18.72], [9.25, 8.9, 19.75], [6.61, 1.8, 20.23], [6.61, 6.1, 21.27], [6.61, 9.42, 22.2], [9.25, 4.07, 22.23], [9.25, 0.75, 23.16], [9.25, 7.1, 24.24], [6.61, 3.55, 24.8], [6.61, 10.03, 25.71], [6.61, 6.7, 26.88], [9.25, 1.3, 26.55], [9.25, 4.45, 28.01], [9.25, 8.68, 28.36], [10.26, 10.25, 40.83], [1.45, 8.47, 39.93], [10.26, 8.47, 37.95], [1.45, 10.25, 37.01], [1.45, 8.46, 35.1], [10.26, 10.25, 34.2], [6.73, 6.68, 31.44], [4.97, 4.9, 32.39], [6.73, 10.25, 40.83], [8.49, 8.47, 39.93], [6.73, 8.47, 37.95], [8.49, 10.25, 37.01], [8.49, 8.46, 35.1], [6.73, 10.25, 34.2], [3.21, 10.24, 31.44], [1.45, 1.33, 32.39], [3.21, 10.25, 40.83], [4.97, 8.47, 39.93], [3.21, 8.47, 37.95], [4.97, 10.25, 37.01], [4.97, 8.46, 35.1], [3.21, 10.25, 34.2], [3.21, 3.11, 31.44], [1.45, 4.9, 32.39], [10.26, 3.12, 40.83], [1.45, 1.34, 39.93], [10.26, 1.34, 37.95], [1.45, 3.12, 37.01], [1.45, 1.33, 35.1], [10.26, 3.12, 34.2], [6.73, 10.24, 31.44], [4.97, 1.33, 32.39], [6.73, 3.12, 40.83], [8.49, 1.34, 39.93], [6.73, 1.34, 37.95], [8.49, 3.12, 37.01], [8.49, 1.33, 35.1], [6.73, 3.12, 34.2], [10.26, 3.11, 31.44], [4.97, 8.46, 32.39], [3.21, 3.12, 40.83], [4.97, 1.34, 39.93], [3.21, 1.34, 37.95], [4.97, 3.12, 37.01], [4.97, 1.33, 35.1], [3.21, 3.12, 34.2], [10.26, 10.24, 31.44], [8.5, 8.46, 32.39], [10.26, 6.69, 40.83], [1.45, 4.9, 39.93], [10.26, 4.9, 37.95], [1.45, 6.68, 37.01], [1.45, 4.9, 35.1], [10.26, 6.68, 34.2], [6.73, 3.11, 31.44], [8.5, 4.89, 32.39], [6.73, 6.69, 40.83], [8.49, 4.9, 39.93], [6.73, 4.9, 37.95], [8.49, 6.68, 37.01], [8.5, 4.9, 35.1], [6.73, 6.68, 34.2], [10.26, 6.68, 31.44], [1.45, 8.46, 32.39], [3.21, 6.69, 40.83], [4.97, 4.9, 39.93], [3.21, 4.9, 37.95], [4.97, 6.68, 37.01], [4.97, 4.9, 35.1], [3.21, 6.68, 34.2], [3.21, 6.68, 31.44], [8.5, 1.33, 32.39]], "relaxed_positions_A": [[1.31, 3.27, 7.17], [1.32, 9.8, 7.46], [1.32, 6.67, 9.0], [3.96, 1.34, 8.65], [3.97, 4.68, 9.82], [3.97, 8.88, 10.7], [1.32, 1.71, 11.27], [1.32, 6.1, 12.37], [1.32, 9.42, 13.3], [3.96, 4.07, 13.34], [3.96, 0.75, 14.27], [3.96, 7.14, 15.3], [1.32, 3.55, 15.78], [1.32, 9.95, 16.82], [1.32, 6.63, 17.75], [3.96, 1.28, 17.78], [3.96, 4.6, 18.72], [3.96, 8.9, 19.75], [1.32, 1.8, 20.23], [1.32, 6.1, 21.27], [1.32, 9.42, 22.2], [3.96, 4.07, 22.23], [3.96, 0.75, 23.16], [3.94, 7.11, 24.23], [1.31, 3.55, 24.82], [1.31, 10.04, 25.77], [1.31, 6.68, 26.92], [3.97, 1.29, 26.59], [4.0, 4.48, 27.95], [4.05, 8.65, 28.27], [6.6, 3.27, 7.17], [6.6, 9.8, 7.46], [6.6, 6.67, 9.0], [9.25, 1.34, 8.65], [9.25, 4.68, 9.82], [9.26, 8.88, 10.7], [6.6, 1.71, 11.27], [6.61, 6.1, 12.37], [6.61, 9.42, 13.3], [9.25, 4.07, 13.34], [9.25, 0.75, 14.27], [9.25, 7.14, 15.3], [6.61, 3.55, 15.78], [6.61, 9.95, 16.82], [6.61, 6.63, 17.75], [9.25, 1.28, 17.78], [9.25, 4.6, 18.72], [9.25, 8.9, 19.75], [6.61, 1.8, 20.23], [6.61, 6.1, 21.27], [6.61, 9.42, 22.2], [9.25, 4.07, 22.23], [9.25, 0.75, 23.16], [9.27, 7.11, 24.24], [6.61, 3.55, 24.78], [6.62, 10.05, 25.69], [6.61, 6.67, 26.83], [9.23, 1.32, 26.59], [9.21, 4.49, 27.99], [9.14, 8.65, 28.34], [10.26, 10.25, 40.79], [1.45, 8.47, 39.89], [10.26, 8.46, 37.91], [1.45, 10.24, 36.97], [1.45, 8.46, 35.06], [10.26, 10.24, 34.17], [6.73, 6.66, 31.37], [4.97, 4.89, 32.34], [6.74, 10.25, 40.79], [8.5, 8.47, 39.89], [6.74, 8.46, 37.91], [8.5, 10.24, 36.97], [8.49, 8.46, 35.05], [6.74, 10.24, 34.15], [3.2, 10.26, 31.42], [1.45, 1.34, 32.38], [3.21, 10.25, 40.79], [4.97, 8.47, 39.89], [3.21, 8.46, 37.91], [4.97, 10.24, 36.97], [4.98, 8.46, 35.06], [3.21, 10.24, 34.18], [3.21, 3.1, 31.4], [1.45, 4.87, 32.36], [10.26, 3.12, 40.79], [1.45, 1.34, 39.89], [10.26, 1.33, 37.91], [1.45, 3.11, 36.97], [1.45, 1.33, 35.07], [10.26, 3.12, 34.17], [6.73, 10.26, 31.38], [4.97, 1.33, 32.36], [6.74, 3.12, 40.79], [8.5, 1.34, 39.89], [6.74, 1.33, 37.91], [8.5, 3.11, 36.97], [8.49, 1.33, 35.06], [6.74, 3.12, 34.15], [10.26, 3.1, 31.4], [4.97, 8.46, 32.32], [3.21, 3.12, 40.79], [4.97, 1.34, 39.89], [3.21, 1.33, 37.91], [4.97, 3.11, 36.97], [4.98, 1.33, 35.06], [3.21, 3.12, 34.17], [10.28, 10.26, 31.42], [8.5, 8.46, 32.31], [10.26, 6.68, 40.79], [1.45, 4.9, 39.89], [10.26, 4.9, 37.91], [1.45, 6.68, 36.97], [1.45, 4.9, 35.07], [10.25, 6.68, 34.16], [6.74, 3.1, 31.37], [8.5, 4.89, 32.34], [6.74, 6.68, 40.79], [8.5, 4.9, 39.89], [6.74, 4.9, 37.91], [8.5, 6.68, 36.97], [8.49, 4.9, 35.06], [6.74, 6.68, 34.14], [10.28, 6.66, 31.4], [1.45, 8.46, 32.36], [3.21, 6.68, 40.79], [4.97, 4.9, 39.89], [3.21, 4.9, 37.91], [4.97, 6.68, 36.97], [4.98, 4.9, 35.06], [3.22, 6.68, 34.17], [3.2, 6.66, 31.41], [8.5, 1.33, 32.36]], "largest_force_eV_per_A": 0.022}, "notes_on_the_results": {"warnings": ["The joined cell has rearranged, moving an atom of Nb in NbAs by 2.1 Å, and another search could end elsewhere.", "Alone, the slab of NbAs has rearranged, moving an atom of Nb by 2.1 Å, much as in the joined cell. Its bare levels are that slab's, and the work is measured against it.", "The new slab is one more start, and not a search of the face's reconstructions, and the second joined cell is one more placing. A lower joined cell would have a higher work, and could have another line-up and dipole. The comparison with measurements had each search's own bare slabs and joined cell, so it doesn't test a work that is found this way.", "The pairs of endings were ranked before this one was started again, and another could come first if it were too. The standard errors don't allow for that, or for a tie between endings."]}, "run_times": ["structure search with the learned potential PET-MAD and D3 (132 atoms): 174 s on 16 vCPUs (AMD EPYC).", "r²SCAN+rVV10 potentials and edges of a bulk crystal in our DFT code (12 atoms): 6 s on 16 vCPUs (AMD EPYC).", "HSE06 band edges of a bulk crystal in our DFT code (12 atoms): 20 s on 16 vCPUs (AMD EPYC).", "r²SCAN+rVV10 relaxation of a slab in our DFT code, 5 runs (60 to 132 atoms): 67 to 943 s each on 16 vCPUs (Intel Xeon).", "r²SCAN+rVV10 single point of a slab in our DFT code, 2 runs (132 atoms): 226 to 294 s each on 60 vCPUs (AMD EPYC).", "r²SCAN+rVV10 single point of a slab in our DFT code, 3 runs (60 to 72 atoms): 31 to 225 s each on 16 vCPUs (AMD EPYC, Intel Xeon).", "r²SCAN+rVV10 single point of a slab in our DFT code, 2 runs (132 atoms): 329 to 544 s each on 16 vCPUs (AMD EPYC, Intel Xeon).", "r²SCAN+rVV10 single point of a slab in our DFT code, 3 runs (60 to 72 atoms): 88 to 250 s each on 8 vCPUs (AMD EPYC, Intel Xeon).", "potentials and band edges of a bulk crystal in our DFT code, in r²SCAN+rVV10 (12 atoms): 11 s on 16 vCPUs (Intel Xeon).", "r²SCAN+rVV10 relaxation of a slab in our DFT code (72 atoms): 194 s on 8 vCPUs (Intel Xeon).", "search of a film's placings with the learned potential PET-MAD and D3 (132 atoms): 55 s on 16 vCPUs (AMD EPYC).", "r²SCAN+rVV10 relaxation of a slab in our DFT code (132 atoms): 228 s on 16 vCPUs (AMD EPYC).", "HSE06 band edges of BaI₂, at listed points and over the zone, in our DFT code (12 atoms): 26 s on 16 vCPUs (AMD EPYC)."]}